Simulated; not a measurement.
{"series": "Wet etching by OH⁻, with 1 further water molecule: SiF₃ bound to N", "what_changes": "the group that leaves", "about": "These values are gathered from the members' own records, and the series may have further members that aren't given here. A pair of members is compared in the methods that have both. The methods disagree on it if two put it in opposite orders, each by more than any stated margin, and it's otherwise too close to tell if one is within that margin. Signs are counted likewise. A percentage is null where the mean size is within the margin. Agreement between methods doesn't show that they're right.", "quantities": [{"quantity": "the free-energy barrier at 25 °C, in kJ/mol, as the largest rise from the separate reactants, their complex or an intermediate", "methods_and_checks": ["Each cluster is a free molecule, whose name gives the bond that breaks after a dash, or as atoms 1 and 2 of its SMILES, and one step's rate isn't a film's etch rate. The functionals' values are def2-TZVPD single points by PySCF 2.15.1, in SMD water unless another continuum is named, on B3LYP-D4's structures, which a learned potential proposed, and with B3LYP-D4's vibrations. Any CCSD(T) is Psi4 1.11's DLPNO, with MP2's correction to the basis limit and ωB97M-V's solvation. The separate reactants are the cluster alone, and the etchant with its waters, each at 1 mol/L but for water, which is pure. Every method's barrier is along the path whose top is the lowest found by ωB97M-V, though it may start from a minimum beside that path, and every method's highest free energy is on that same path, which needn't be the lowest by the other methods. These calculations missed their check against measurements. ωB97M-V's barriers are 13 kJ/mol (17%) off on average for molecules in water, and order 49 of 53 clearly different pairs rightly, but its differences are about as far off as the measured ones are large. Against films' etch rates it's 27 kJ/mol (30%) off for Si, Ge and their compounds, and 44 (54%) too low for metals' oxides. It orders only 24 of 35 clear pairs of films rightly, and wrongly makes nitride faster than silica in dilute HF, and Ge slower than Si in H₂O₂.", "The continuum alone hydrates a small ion too weakly, so with few waters the separate reactants lie too high, by tens of kJ/mol where there are none, and the levels above them are too low. The barrier can still be much higher, with so little water to carry a proton or hydrate the group that leaves.", "Water's own path also runs in such a bath, so a barrier above water's doesn't mean that this etchant slows the step."], "members": [{"member": "SiF₃–NHSiH₃", "note": "Associative.", "ωB97M-V": 74.9, "PBE0-D3(BJ)": 63.4, "r²SCAN-D4": 59.6, "LC-ωPBE-D3(BJ)": 70.7, "CCSD(T)": 76.0, "ωB97M-V in C-PCM": 79.5}, {"member": "SiF₃–N(SiH₃)₂", "note": "Associative.", "ωB97M-V": 96.2, "PBE0-D3(BJ)": 86.2, "r²SCAN-D4": 80.8, "LC-ωPBE-D3(BJ)": 92.0, "CCSD(T)": 97.2, "ωB97M-V in C-PCM": 98.0}], "agreement": {"margin": 4.0, "all methods": {"on_each_member's_sign": {"agree": 2, "disagree": 0}, "on_each_pair's_order": {"agree": 1, "disagree": 0}}, "PBE0-D3(BJ) against ωB97M-V": {"on_each_member's_sign": {"agree": 2, "disagree": 0}, "on_each_pair's_order": {"agree": 1, "disagree": 0}, "mean_difference": -10.8, "mean_absolute_difference_as_percent_of_the_mean_size": 12.6, "mean_absolute_difference_in_changes_between_members_as_percent_of_their_mean_size": 7.0}, "r²SCAN-D4 against ωB97M-V": {"on_each_member's_sign": {"agree": 2, "disagree": 0}, "on_each_pair's_order": {"agree": 1, "disagree": 0}, "mean_difference": -15.4, "mean_absolute_difference_as_percent_of_the_mean_size": 17.9, "mean_absolute_difference_in_changes_between_members_as_percent_of_their_mean_size": 0.5}, "LC-ωPBE-D3(BJ) against ωB97M-V": {"on_each_member's_sign": {"agree": 2, "disagree": 0}, "on_each_pair's_order": {"agree": 1, "disagree": 0}, "mean_difference": -4.2, "mean_absolute_difference_as_percent_of_the_mean_size": 4.9, "mean_absolute_difference_in_changes_between_members_as_percent_of_their_mean_size": 0.0}, "CCSD(T) against ωB97M-V": {"on_each_member's_sign": {"agree": 2, "disagree": 0}, "on_each_pair's_order": {"agree": 1, "disagree": 0}, "mean_difference": 1.05, "mean_absolute_difference_as_percent_of_the_mean_size": 1.2, "mean_absolute_difference_in_changes_between_members_as_percent_of_their_mean_size": 0.5}, "ωB97M-V in C-PCM against ωB97M-V": {"on_each_member's_sign": {"agree": 2, "disagree": 0}, "on_each_pair's_order": {"agree": 1, "disagree": 0}, "mean_difference": 3.2, "mean_absolute_difference_as_percent_of_the_mean_size": 3.7, "mean_absolute_difference_in_changes_between_members_as_percent_of_their_mean_size": 13.1}}}, {"quantity": "the path's highest free energy above the separate reactants at 25 °C, in kJ/mol", "methods_and_checks": ["Each cluster is a free molecule, whose name gives the bond that breaks after a dash, or as atoms 1 and 2 of its SMILES, and one step's rate isn't a film's etch rate. The functionals' values are def2-TZVPD single points by PySCF 2.15.1, in SMD water unless another continuum is named, on B3LYP-D4's structures, which a learned potential proposed, and with B3LYP-D4's vibrations. Any CCSD(T) is Psi4 1.11's DLPNO, with MP2's correction to the basis limit and ωB97M-V's solvation. The separate reactants are the cluster alone, and the etchant with its waters, each at 1 mol/L but for water, which is pure. Every method's barrier is along the path whose top is the lowest found by ωB97M-V, though it may start from a minimum beside that path, and every method's highest free energy is on that same path, which needn't be the lowest by the other methods. These calculations missed their check against measurements. ωB97M-V's barriers are 13 kJ/mol (17%) off on average for molecules in water, and order 49 of 53 clearly different pairs rightly, but its differences are about as far off as the measured ones are large. Against films' etch rates it's 27 kJ/mol (30%) off for Si, Ge and their compounds, and 44 (54%) too low for metals' oxides. It orders only 24 of 35 clear pairs of films rightly, and wrongly makes nitride faster than silica in dilute HF, and Ge slower than Si in H₂O₂.", "The continuum alone hydrates a small ion too weakly, so with few waters the separate reactants lie too high, by tens of kJ/mol where there are none, and the levels above them are too low. The barrier can still be much higher, with so little water to carry a proton or hydrate the group that leaves.", "Water's own path also runs in such a bath, so a barrier above water's doesn't mean that this etchant slows the step."], "members": [{"member": "SiF₃–NHSiH₃", "ωB97M-V": 16.7, "PBE0-D3(BJ)": 16.0, "r²SCAN-D4": 9.5, "LC-ωPBE-D3(BJ)": 21.6, "CCSD(T)": 19.7, "ωB97M-V in C-PCM": 5.0}, {"member": "SiF₃–N(SiH₃)₂", "ωB97M-V": 28.4, "PBE0-D3(BJ)": 32.3, "r²SCAN-D4": 26.6, "LC-ωPBE-D3(BJ)": 31.8, "CCSD(T)": 32.2, "ωB97M-V in C-PCM": 34.1}], "agreement": {"margin": 4.0, "all methods": {"on_each_member's_sign": {"agree": 2, "disagree": 0}, "on_each_pair's_order": {"agree": 1, "disagree": 0}}, "PBE0-D3(BJ) against ωB97M-V": {"on_each_member's_sign": {"agree": 2, "disagree": 0}, "on_each_pair's_order": {"agree": 1, "disagree": 0}, "mean_difference": 1.6, "mean_absolute_difference_as_percent_of_the_mean_size": 10.2, "mean_absolute_difference_in_changes_between_members_as_percent_of_their_mean_size": 39.3}, "r²SCAN-D4 against ωB97M-V": {"on_each_member's_sign": {"agree": 2, "disagree": 0}, "on_each_pair's_order": {"agree": 1, "disagree": 0}, "mean_difference": -4.5, "mean_absolute_difference_as_percent_of_the_mean_size": 20.0, "mean_absolute_difference_in_changes_between_members_as_percent_of_their_mean_size": 46.2}, "LC-ωPBE-D3(BJ) against ωB97M-V": {"on_each_member's_sign": {"agree": 2, "disagree": 0}, "on_each_pair's_order": {"agree": 1, "disagree": 0}, "mean_difference": 4.15, "mean_absolute_difference_as_percent_of_the_mean_size": 18.4, "mean_absolute_difference_in_changes_between_members_as_percent_of_their_mean_size": 12.8}, "CCSD(T) against ωB97M-V": {"on_each_member's_sign": {"agree": 2, "disagree": 0}, "on_each_pair's_order": {"agree": 1, "disagree": 0}, "mean_difference": 3.4, "mean_absolute_difference_as_percent_of_the_mean_size": 15.1, "mean_absolute_difference_in_changes_between_members_as_percent_of_their_mean_size": 6.8}, "ωB97M-V in C-PCM against ωB97M-V": {"on_each_member's_sign": {"agree": 2, "disagree": 0}, "on_each_pair's_order": {"agree": 1, "disagree": 0}, "mean_difference": -3.0, "mean_absolute_difference_as_percent_of_the_mean_size": 38.6, "mean_absolute_difference_in_changes_between_members_as_percent_of_their_mean_size": 148.7}}}]}